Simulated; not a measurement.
{"formula": "Hf5SnSb2", "space_group": "I4/mcm", "property": "plasma frequency and Fermi velocity", "method": {"name": "r²SCAN", "program": "The DFT code and BoltzTraP2 26.3.1", "known_error": "In our tests on 28 metals, its plasma frequencies missed the measured ones by 13% in the median and were mostly too high, most of all in the magnets Fe and FeSn, at 1.7 and 2.6 times the measured."}, "notes": ["BoltzTraP2 interpolated the bands from 1170 irreducible k-points. The sums over the Fermi surface are at 300 K, without spin–orbit coupling. The plasma frequency is Drude's, unscreened. All electrons are taken to have one mean free path λ, which isn't calculated. Correlations that make electrons heavier are left out."], "values": {"plasma_frequency_eV": 2.24, "rms_fermi_velocity_1e5_m_per_s": 2.73, "resistivity_times_mean_free_path_1e-16_ohm_m2": 29.5, "lowest_plasma_frequency_eV": 1.79, "highest_plasma_frequency_eV": 2.94, "resistivity_times_mean_free_path_along_best_axis_1e-16_ohm_m2": 19.9, "resistivity_times_mean_free_path_along_worst_axis_1e-16_ohm_m2": 38.8}, "structure": {"cell": {"a": 11.021, "c": 5.667}, "sites": [["Hf", "4b", 0, 0.5, 0.25], ["Hf", "16k", 0.0754, 0.2242, 0], ["Sn", "4a", 0, 0, 0.25], ["Sb", "8h", 0.1653, 0.6653, 0]], "relaxed_in": "r²SCAN", "starting_structure": "a guess, made by putting other elements into another crystal's structure, and relaxing or resizing it with learned potentials"}, "ground_state": {"method": "r²SCAN", "program": "dft", "energy_above_hull_meV_per_atom": 6, "magnetic_order": "none"}, "notes_on_the_results": {"notes": ["The plasma frequency is 1.79 eV in the ab plane and 2.94 along c, with a root mean square of 2.24. On their own k-mesh, these sums have 0.55 states per eV and atom at the Fermi level.", "The resistivity times λ is 38.8 × 10⁻¹⁶ Ω m² in the ab plane and 19.9 along c, with a harmonic mean of 29.5."]}, "run_times": {"this_property": ["r²SCAN single point with band energies, 9 runs (16 atoms, 160 k-points): from 20 s (bands at 36 k-points) to 2.5 min (bands at 1,170 k-points) on 16 vCPUs (Intel Xeon), summing to 12 min.", "BoltzTraP2, band interpolation and Boltzmann transport, 5 runs (16 atoms): from 3 s (7 bands, 36 irreducible k-points) to 10 s (8 bands, 1,170 irreducible k-points) on 4 vCPUs (AMD EPYC), summing to 23 s.", "Together these used 3.2 vCPU-hours."]}}